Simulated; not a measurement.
{"material": "P-6m2 TaN(11-20) on C2/c Nb₂O₅(100)", "family": "metals on semiconductors and insulators", "design": {"substrate": "Nb2O5", "film": "TaN P-6m2", "fit": 1}, "method": "One abrupt interface between two stoichiometric slabs in vacuum, at 0 K, with the film strained to the substrate. Indices are on the axes of each space group's standard setting. Each crystal was relaxed beforehand in r²SCAN+rVV10 in VASP. The learned potential PET-MAD ranked its faces and endings, and with D3 chose the arrangement, and but for magnetic metals and some other magnets set the film's thinning and inner displacements and each slab's far face, which DFT holds as they are. r²SCAN+rVV10 in our DFT code (PAW, 480 eV, dipole correction) relaxed up to 6 Å on each side of the interface, and the same atoms of each slab alone, for up to three pairs of endings. The values are those of the pair with the highest work of separation less the cost of its two cuts, which is the potential's less what the bare slabs gain in DFT. Band edges are those of the unstrained bulk crystals in HSE06, plus any spin–orbit shift from r²SCAN in VASP, lined up by the atoms' potentials in each slab's middle, and followed to the interface along any field there.", "check_against_measurements": {"summary": "The barriers were compared with published measurements on 249 pairs, whatever face was measured and with a pair's two barriers related by its measured gap, and were 0.45 eV off for electrons and 0.53 for holes (root mean square), with the largest misses on wide gaps. Their differences between two substrates under one metal beat predicting none, though for electrons only narrowly without the gaps of over 5 eV, but those between two metals on one substrate didn't: they were 0.44 eV off against 0.38, though 70% of those measured at 0.2 eV or more had the right sign. The works were compared with those of 62 pairs, mostly from liquid drops on ceramics or glass and then raised by 28% (the median by which the solid metals' calculated surface energies exceed their liquids' measured surface tensions), and were 0.76 J/m² too high on average, most of all on nitrides, SiC and diamond, and their differences were worse than predicting none (1.04 against 0.54 J/m²). The dipole is unchecked. Where two metals' barriers were calculated to differ by 0.65 eV or more, the measured difference was typically a third of that, so a ranking of metals is the calculation's, and may not hold in real contacts. The 25 electron barriers that were calculated at 0.6 eV or less, with 1.5 eV or more for holes, were 0.5 eV too low on average. About a fifth of the library was added after this comparison: most of its magnets, ordered alloys and semimetals, every crystal of over 24 atoms, and those with Pr, Nd or a noble gas. Eleven electron barriers with those metals, seven of them Cr's, were then 0.77 eV off, or 0.43 without Cr on BN, which was 2.2 eV too low. Three more were stopped unfinished.", "properties": {"electron barrier": {"bar": "missed, with an error in a change of substrate of 0.63 eV, against a bar of 0.40 and 1.31 for predicting no change", "least_change_taken_as_resolved": "0.65 eV"}, "hole barrier": {"bar": "missed, with an error in a change of substrate of 0.80 eV, against a bar of 0.40 and 1.71 for predicting no change", "least_change_taken_as_resolved": "0.8 eV"}}, "failed": {"a barrier's change between two metals on one substrate": "an error of 0.44 eV, against a bar of 0.40 and 0.38 for predicting no change", "work of separation": "an error in a change of 1.04 J/m², against a bar of 0.45 and 0.54 for predicting no change"}}, "known_limit": "Against measurements of liquid metals on crystals with a gap, this method's works of separation did worse than predicting no change. They are those of ideal, clean faces, and can be many times the measured ones, above all on diamond, SiC and nitrides. Our DFT code often warns that a k-mesh, which is shifted off Γ, lacks the crystal's symmetry. For 107 bulk crystals with that warning, the HSE06 gaps were within 0.1 eV of VASP's. Its effect on the slabs is untested.", "warnings": ["Nothing tests how far the two crystals would react in time, or whether this interface could be grown. Other faces, endings or oxygen contents can give very different values."], "caution": "Some of these results are doubtful; see the notes after them.", "substrate": {"formula": "Nb2O5", "space_group": "C2/c", "lattice_lengths_A": [12.77, 4.868, 5.545], "face": "(100)", "cells_in_the_ending": 1, "outer_planes_before_relaxing": "O₂, Nb₂ at 0.8 Å, O₂ at 1.2 Å, O₂ at 2.5 Å", "on_the_relaxed_bare_face": "each element's outermost atom lies at a depth of 0.0 Å for O and 0.8 Å for Nb", "hse06_gap_eV": 4.11, "r2scan_rvv10_gap_without_spin_orbit_coupling_eV": 3.09, "spin_orbit_coupling_included": true, "bare_ionisation_energy_eV": 8.77, "bare_electron_affinity_eV": 4.67}, "film": {"formula": "TaN", "space_group": "P-6m2", "lattice_lengths_A": [2.931, 2.931, 2.881], "face": "(11-20)", "cells_in_the_ending": 1, "outer_planes_before_relaxing": "TaN, TaN at 1.5 Å, TaN at 2.9 Å", "on_the_relaxed_bare_face": "each element's outermost atom lies at a depth of 0.0 Å for Ta and 0.1 Å for N", "note": "The lattice lengths are the unstrained crystal's, and the bare levels the strained film's.", "bare_work_function_eV": 4.67}, "fit": "2 cells of TaN(11-20) on 1 of Nb₂O₅(100), with [1-100] along [010], in 27.0 Å² and 74 atoms; the film is strained by −3.8% and −4.1% in the plane and +1.9% along its normal", "values": {"electron_barrier_eV": 0.28, "hole_barrier_eV": 3.83, "work_of_separation_J_per_m2": 3.96, "shortest_distance_across_A": 2.04, "interface_dipole_eV": -0.28}, "standard_errors": {"electron_barrier_eV": 0.2, "hole_barrier_eV": 0.2, "interface_dipole_eV": 0.2}, "definitions": {"electron_barrier_eV": "The substrate's conduction edge less the Fermi level.", "hole_barrier_eV": "The Fermi level less the substrate's valence edge.", "work_of_separation_J_per_m2": "The energy to part the interface into two relaxed slabs, with the film still strained.", "shortest_distance_across_A": "The shortest distance between an atom of the substrate and one of the film.", "interface_dipole_eV": "How far joining raises the film's levels against the substrate's, from where a common vacuum level puts them.", "standard_errors": "Rough allowances for tied endings, a field in a slab, charge in r²SCAN's bands or a semimetal's gap on the k-mesh. They aren't statistical, and leave out the method's own error."}, "search": ["the learned potential PET-MAD, with D3's dispersion, relaxed 32 placings, and has a work of separation of 4.41 J/m² for this one", "Nb₂O₅ ends, before relaxing and in one cell of its face, in O₂, Nb₂ at 0.8 Å, O₂ at 1.2 Å, O₂ at 2.5 Å", "TaN ends, before relaxing and in one cell of its face, in TaN, TaN at 1.5 Å, TaN at 2.9 Å"], "other_endings": [], "bonding": "shortest distance across 2.04 Å (Ta–O, the film's atom first); contacts within 1.17 times their covalent radii and 0.7 Å of both atoms' shortest: Ta–O 22.2 per nm² at 2.04–2.30 Å, N–Nb 3.7 per nm² at 2.38 Å", "structure": {"cell_A": [[4.868, 0.0, 0.0], [0.0, 5.545, 0.0], [0.0, 0.0, 43.2]], "symbols": "O O Nb Nb O O O O O O Nb Nb O O O O Nb Nb O O O O O O Nb Nb O O O O Nb Nb O O O O O O Nb Nb O O Ta N Ta N Ta N Ta N Ta N Ta N Ta N Ta N Ta N Ta N Ta N Ta N Ta N Ta N Ta N Ta N", "substrate_atoms": 42, "positions_from_the_learned_potential_A": [[0.14, 5.12, 7.2], [4.73, 2.35, 7.2], [1.08, 3.54, 8.0], [3.78, 0.77, 8.0], [2.33, 2.12, 7.98], [2.54, 4.9, 7.98], [4.35, 0.87, 9.79], [0.51, 3.64, 9.79], [2.71, 2.78, 11.12], [2.15, 0.01, 11.12], [3.68, 1.32, 11.52], [1.18, 4.09, 11.53], [4.52, 4.97, 12.33], [0.35, 2.2, 12.33], [2.79, 1.14, 13.42], [2.08, 3.91, 13.42], [3.61, 4.81, 14.24], [1.26, 2.03, 14.24], [4.59, 3.34, 14.62], [0.28, 0.57, 14.62], [1.95, 2.5, 15.96], [2.92, 5.27, 15.96], [0.28, 4.43, 17.3], [4.59, 1.66, 17.3], [1.26, 2.97, 17.68], [3.61, 0.19, 17.68], [2.08, 1.09, 18.5], [2.79, 3.86, 18.5], [0.33, 2.74, 19.58], [4.58, 5.51, 19.59], [1.09, 1.04, 20.28], [3.63, 3.71, 20.51], [2.37, 5.3, 20.98], [2.42, 2.47, 21.18], [0.05, 3.77, 22.1], [0.19, 1.15, 22.07], [2.45, 1.17, 23.53], [2.44, 4.02, 23.53], [3.67, 5.33, 22.57], [1.19, 2.59, 23.37], [4.45, 2.56, 24.43], [4.42, 5.33, 24.45], [0.99, 3.96, 36.0], [4.36, 5.34, 35.94], [3.53, 3.96, 34.58], [1.87, 5.34, 34.58], [1.07, 3.96, 33.06], [4.31, 5.34, 33.06], [3.51, 3.96, 31.58], [1.88, 5.34, 31.58], [1.08, 3.96, 30.09], [4.31, 5.34, 30.09], [3.51, 3.96, 28.6], [1.88, 5.34, 28.62], [1.09, 3.96, 27.1], [4.3, 5.34, 27.11], [3.44, 3.97, 25.58], [1.94, 5.34, 25.86], [0.99, 1.19, 36.0], [4.36, 2.57, 35.94], [3.53, 1.19, 34.58], [1.87, 2.57, 34.58], [1.07, 1.19, 33.06], [4.31, 2.57, 33.06], [3.51, 1.19, 31.58], [1.88, 2.57, 31.58], [1.08, 1.19, 30.09], [4.31, 2.57, 30.09], [3.51, 1.19, 28.6], [1.87, 2.57, 28.61], [1.09, 1.18, 27.1], [4.29, 2.57, 27.08], [3.44, 1.17, 25.57], [1.87, 2.58, 25.69]], "relaxed_positions_A": [[0.14, 5.12, 7.2], [4.73, 2.35, 7.2], [1.08, 3.54, 8.0], [3.78, 0.77, 8.0], [2.33, 2.12, 7.98], [2.54, 4.9, 7.98], [4.35, 0.87, 9.79], [0.51, 3.64, 9.79], [2.71, 2.78, 11.12], [2.15, 0.01, 11.12], [3.68, 1.32, 11.52], [1.18, 4.09, 11.53], [4.52, 4.97, 12.33], [0.35, 2.2, 12.33], [2.79, 1.14, 13.42], [2.08, 3.91, 13.42], [3.61, 4.81, 14.24], [1.26, 2.03, 14.24], [4.59, 3.34, 14.62], [0.28, 0.57, 14.62], [1.95, 2.5, 15.96], [2.92, 5.27, 15.96], [0.28, 4.43, 17.3], [4.59, 1.66, 17.3], [1.26, 2.97, 17.68], [3.61, 0.19, 17.68], [2.08, 1.09, 18.5], [2.79, 3.86, 18.5], [0.34, 2.76, 19.55], [4.57, 5.54, 19.6], [1.12, 1.08, 20.31], [3.66, 3.74, 20.47], [2.34, 5.27, 20.93], [2.45, 2.45, 21.09], [0.01, 3.82, 22.12], [0.17, 1.2, 22.06], [2.4, 1.2, 23.53], [2.39, 4.04, 23.51], [3.64, 5.39, 22.58], [1.14, 2.63, 23.41], [4.4, 2.58, 24.44], [4.36, 5.35, 24.46], [0.88, 3.98, 36.07], [4.25, 5.36, 36.0], [3.42, 3.98, 34.64], [1.76, 5.36, 34.65], [0.97, 3.98, 33.13], [4.2, 5.36, 33.12], [3.41, 3.98, 31.64], [1.77, 5.36, 31.64], [0.97, 3.98, 30.14], [4.2, 5.36, 30.14], [3.41, 3.98, 28.64], [1.77, 5.37, 28.66], [0.99, 3.98, 27.14], [4.21, 5.37, 27.13], [3.36, 3.99, 25.6], [1.86, 5.36, 25.88], [0.88, 1.21, 36.07], [4.25, 2.59, 36.0], [3.42, 1.21, 34.64], [1.76, 2.59, 34.65], [0.97, 1.21, 33.13], [4.2, 2.59, 33.12], [3.41, 1.21, 31.64], [1.77, 2.59, 31.64], [0.97, 1.21, 30.14], [4.2, 2.59, 30.14], [3.41, 1.21, 28.64], [1.76, 2.59, 28.64], [1.0, 1.2, 27.13], [4.18, 2.59, 27.1], [3.34, 1.19, 25.58], [1.79, 2.6, 25.7]], "largest_force_eV_per_A": 0.074}, "notes_on_the_results": {"warnings": ["Alone, the slab of Nb₂O₅ has states deep in its gap, as a face that isn't fully reconstructed does. Its bare levels, the dipole and the work may therefore be far from a real surface's, and so may the line-up where the crystals hardly bond.", "The Fermi level has reached r²SCAN's own conduction band, whose carriers hold it back, so the barriers are less sure. The edges are read just behind the relaxed atoms.", "The joined cell has rearranged, moving an atom of Nb in Nb₂O₅ by 1.5 Å, and another search could end elsewhere.", "The crystals have begun to react or mix, and the values include that. These atoms have lost at least half of their shortest bonds to their own crystal, and are bonded to the other: 2 O of Nb₂O₅ (from Nb to Ta)."]}, "run_times": ["structure search with the learned potential PET-MAD and D3 (74 atoms): 225 s on 16 vCPUs (AMD EPYC).", "r²SCAN+rVV10 potentials and edges of a bulk crystal in our DFT code (14 atoms): 8 s on 16 vCPUs (Intel Xeon).", "HSE06 band edges of a bulk crystal in our DFT code (14 atoms): 19 s on 16 vCPUs (Intel Xeon).", "r²SCAN+rVV10 relaxation of a slab in our DFT code, 3 runs (32 to 74 atoms): 89 to 497 s each on 16 vCPUs (Intel Xeon).", "r²SCAN+rVV10 single point of a slab in our DFT code, 3 runs (32 to 74 atoms): 43 to 153 s each on 16 vCPUs (Intel Xeon)."]}